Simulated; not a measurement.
{"series": "Pairs of Zr on a site of Y with a defect on a site of Y in bixbyite Y2O3, at the charge 0", "what_changes": "the partner", "about": "These values are gathered from the members' own records, and the series may have further members that aren't given here. A pair of members is compared in the methods that have both. The methods disagree on it if two put it in opposite orders, each by more than any stated margin, and it's otherwise too close to tell if one is within that margin. Signs are counted likewise. A percentage is null where the mean size is within the margin. Agreement between methods doesn't show that they're right.", "quantities": [{"quantity": "the relaxation volume, in Å³", "methods_and_checks": ["Plane-wave PAW DFT, from supercells' stresses, with each method on its own lattice. Against measurements, and as a share of their mean size, HSE06 missed the volumes of 12 dopants in Si, Ge, GaAs and diamond by 20% on average, the pressure shifts of 16 levels in Si, Ge, GaAs and InP by 19%, and the traceless dipoles of 6 defects in Si and diamond by 26%, with every clear sign right. Most of those levels' shifts are largely the band's own. No other host was checked, and so no oxide or nitride."], "members": [{"member": "Al on a site of Y", "HSE06": -13.2, "DD-r²SCAN": -13.8, "r²SCAN": -13.8}, {"member": "Ca on a site of Y", "HSE06": -5.1, "DD-r²SCAN": -5.3, "r²SCAN": -5.3, "HSEsol": -5.1}, {"member": "Ge on a site of Y", "HSE06": -3.0, "DD-r²SCAN": -3.2, "r²SCAN": -3.2}, {"member": "Si on a site of Y", "HSE06": -9.0, "DD-r²SCAN": -9.6, "r²SCAN": -9.3}, {"member": "Zr on a site of Y", "HSE06": -9.1, "DD-r²SCAN": -9.6, "r²SCAN": -9.4}], "agreement": {"margin": 0.7, "all methods": {"on_each_member's_sign": {"agree": 5, "disagree": 0}, "on_each_pair's_order": {"agree": 9, "disagree": 0, "too_close_to_tell": 1}}, "DD-r²SCAN against HSE06": {"on_each_member's_sign": {"agree": 5, "disagree": 0}, "on_each_pair's_order": {"agree": 9, "disagree": 0, "too_close_to_tell": 1}, "mean_difference": -0.42, "mean_absolute_difference_as_percent_of_the_mean_size": 5.3, "mean_absolute_difference_in_changes_between_members_as_percent_of_their_mean_size": 4.9}, "r²SCAN against HSE06": {"on_each_member's_sign": {"agree": 5, "disagree": 0}, "on_each_pair's_order": {"agree": 9, "disagree": 0, "too_close_to_tell": 1}, "mean_difference": -0.32, "mean_absolute_difference_as_percent_of_the_mean_size": 4.1, "mean_absolute_difference_in_changes_between_members_as_percent_of_their_mean_size": 3.7}}}]}